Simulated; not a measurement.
{"material": "amorphous Ge₃₂As₂₃Se₄₅", "family": "chalcogenide glasses", "design": {"Ge": 32, "As": 23, "Sb": 0, "Si": 0, "Ga": 0, "chalcogens": {"Se": 100}}, "nominal_atomic_percent": {"Ge": 32, "As": 23, "Se": 45.0}, "method": "One small cell of this glass, which a learned potential quenched from the melt. r²SCAN-D3 in the DFT code relaxed the atoms without spin, in a cell whose volume the potential had set, and HSE06 was run on the result. A gap lies between a cell's highest filled and lowest empty levels at Γ. The gap without tail states leaves about four orbitals per hundred atoms out of each band. The formation energy is from the elements' crystals, with no correction. The quench is many orders of magnitude faster than any real melt's, and the glass has no hydrogen or pores, so a deposited film may be denser or lighter. This composition may crystallise or unmix when it is really melted. In tests r²SCAN-D3 lowered the potential's resting cells by 20 to 75 meV/atom, so the potential's structures are approximate.", "check_against_measurements": "None of these values has been checked against measurements.", "atoms_in_the_cell": {"As": 18, "Ge": 25, "Se": 35}, "shows_crystalline_order": false, "formation_energy_ev_per_atom": -0.066, "r2scan_gap_ev": 0.584, "r2scan_gap_without_tail_states_ev": 1.419, "hse06_gap_ev": 0.835, "hse06_gap_without_tail_states_ev": 1.835, "relaxation": {"converged": true, "steps": 13, "energy_change_ev": -1.548, "largest_force_left_ev_per_angstrom": 0.053}, "structure_from_the_learned_potential": {"cubic_cell_side_angstrom": 13.002, "positions_angstrom": {"As": [[10.5, 8.747, 0.64], [1.939, 1.795, 9.379], [6.868, 6.473, 6.187], [5.215, 12.714, 9.651], [5.176, 7.805, 12.855], [8.597, 10.225, 0.139], [3.784, 2.591, 10.904], [7.71, 7.903, 9.632], [4.57, 9.053, 1.9], [7.677, 12.079, 9.818], [9.424, 12.574, 0.406], [5.804, 2.121, 9.498], [7.397, 8.694, 7.253], [11.093, 1.381, 10.19], [8.699, 12.225, 7.547], [3.935, 0.271, 11.765], [2.913, 5.999, 2.199], [1.774, 12.672, 10.662]], "Ge": [[7.993, 1.147, 1.882], [8.999, 4.975, 1.349], [12.508, 10.163, 1.52], [4.396, 3.052, 4.207], [12.933, 0.693, 11.957], [8.597, 9.962, 10.637], [9.467, 1.612, 7.836], [1.765, 1.624, 5.814], [11.803, 8.96, 11.549], [11.939, 6.083, 2.869], [7.532, 12.01, 4.358], [1.597, 5.762, 5.512], [0.425, 12.303, 4.69], [4.359, 6.7, 6.882], [6.596, 5.029, 12.101], [11.915, 3.876, 12.77], [8.986, 0.625, 11.229], [5.29, 8.242, 9.607], [7.256, 2.833, 6.929], [12.419, 7.228, 8.095], [11.908, 12.546, 0.909], [6.854, 10.025, 2.034], [12.243, 8.996, 5.549], [2.193, 0.239, 2.095], [11.198, 4.379, 6.046]], "Se": [[9.294, 0.466, 3.867], [3.292, 6.319, 12.818], [11.326, 11.104, 5.08], [7.305, 2.36, 11.424], [3.249, 3.922, 6.12], [6.563, 12.604, 6.451], [10.557, 7.684, 6.657], [12.536, 6.047, 0.551], [4.255, 6.149, 9.271], [3.069, 0.624, 7.657], [12.147, 6.892, 10.427], [0.258, 5.031, 7.577], [10.37, 3.011, 1.38], [1.752, 10.986, 3.063], [6.738, 3.312, 4.507], [9.599, 6.317, 3.229], [11.037, 3.746, 10.537], [12.7, 0.883, 2.825], [0.127, 8.099, 3.466], [4.365, 9.516, 11.344], [0.837, 9.714, 12.534], [6.736, 4.361, 1.479], [4.988, 9.325, 7.472], [8.025, 9.698, 4.087], [4.786, 7.098, 3.279], [12.929, 4.257, 4.076], [0.872, 8.934, 7.3], [11.354, 1.931, 6.419], [3.603, 0.767, 4.285], [0.95, 2.682, 12.807], [8.853, 6.078, 12.263], [3.516, 3.658, 2.088], [6.073, 12.334, 2.438], [10.847, 10.431, 9.961], [7.861, 5.056, 7.81]]}}, "structure_relaxed_by_dft": {"cubic_cell_side_angstrom": 13.002, "positions_angstrom": {"As": [[10.533, 8.766, 0.456], [2.007, 1.551, 9.44], [6.82, 6.546, 6.171], [5.378, 12.725, 9.63], [5.054, 7.704, 0.013], [8.728, 10.32, 0.002], [3.841, 2.399, 10.976], [7.854, 7.912, 9.592], [4.185, 8.909, 2.032], [7.815, 12.174, 9.827], [9.508, 12.678, 0.434], [5.963, 2.138, 9.69], [7.456, 8.763, 7.249], [10.812, 1.66, 9.739], [8.713, 12.316, 7.514], [4.208, 0.078, 11.844], [2.735, 6.005, 2.279], [1.986, 12.468, 10.796]], "Ge": [[7.806, 1.115, 1.998], [8.763, 5.096, 1.258], [12.452, 10.148, 1.529], [4.367, 3.005, 4.279], [12.942, 0.506, 11.777], [8.804, 10.036, 10.531], [9.276, 1.811, 7.639], [1.638, 1.501, 5.914], [11.968, 9.083, 11.497], [11.732, 6.04, 2.88], [7.466, 11.908, 4.383], [2.288, 5.962, 5.7], [0.366, 12.396, 4.666], [4.402, 6.782, 7.046], [6.695, 4.98, 11.87], [11.76, 3.851, 12.655], [9.083, 0.779, 11.247], [5.427, 8.291, 9.744], [6.901, 2.907, 6.907], [12.726, 7.326, 7.997], [11.989, 12.562, 0.923], [6.7, 9.724, 2.023], [12.25, 9.103, 5.463], [2.19, 0.237, 2.083], [11.384, 4.438, 6.295]], "Se": [[9.221, 0.401, 3.957], [3.268, 6.125, 12.865], [11.278, 11.156, 4.954], [7.191, 2.17, 11.838], [3.599, 3.89, 6.352], [6.512, 12.54, 6.48], [10.76, 7.663, 6.611], [12.547, 5.933, 0.596], [4.231, 6.277, 9.444], [2.983, 0.36, 7.609], [12.41, 7.044, 10.307], [0.719, 5.198, 7.579], [10.109, 3.075, 1.19], [1.701, 10.974, 3.142], [6.701, 2.995, 4.275], [9.404, 6.356, 3.193], [10.769, 3.949, 10.431], [12.765, 0.953, 2.803], [12.992, 8.117, 3.338], [4.481, 9.544, 11.502], [0.953, 9.597, 12.708], [6.507, 4.529, 1.299], [5.035, 9.344, 7.582], [7.886, 9.607, 4.241], [4.674, 6.982, 3.344], [12.59, 4.272, 4.099], [1.067, 9.048, 7.031], [11.385, 1.971, 6.416], [3.461, 0.72, 4.322], [0.763, 2.636, 12.662], [8.825, 6.211, 12.196], [3.175, 3.61, 2.339], [6.021, 12.188, 2.468], [11.075, 10.591, 9.868], [7.994, 5.053, 7.563]]}}, "run_times": ["a learned potential's quench at 0.5 K/ps in LAMMPS, 4 melts to a run, 4 runs (400 atoms): 7,285 to 7,325 s each on 4 vCPUs (AMD EPYC).", "a learned potential's quench of 6 small cells in LAMMPS (78 atoms): 209 s on 4 vCPUs (AMD EPYC).", "r²SCAN-D3 relaxation, 6 runs (78 to 79 atoms): 127 to 245 s each on 16 vCPUs (Intel Xeon).", "r²SCAN-D3 single point, 6 runs (78 to 79 atoms): 18 to 40 s each on 16 vCPUs (Intel Xeon).", "HSE06 single point, 6 runs (78 to 79 atoms): 252 to 390 s each on 16 vCPUs (Intel Xeon)."]}